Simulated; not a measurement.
{"reaction": "VOCl3 + Al(C2H5)3 → VO(C2H5)Cl2 + Al(C2H5)2Cl", "what": "Exchange of ligands in the gas: Cl on V changes places with C2H5 on the Al of Al(C2H5)3.", "about": "One reaction of two uncharged molecules in the gas. The first is a precursor for atomic layer or chemical vapour deposition, a fragment of one or the product of its earlier exchanges, and the other a co-reactant, etchant, by-product or radical that it may meet. Such reactions run where doses overlap, and are only analogues of those on a surface. The reaction was listed by rule, so the same pair may react faster in another way, and its molecules may never have been made. Each is taken as a monomer, though some, such as BH3 and many of Al's, dimerise. Formulas show which atoms are joined, and no multiple bonds.", "method": {"program": "PySCF 2.15.1, in Gaussian basis sets with density fitting. Elements beyond Kr have scalar-relativistic core potentials, and lighter ones no relativity.", "search": "The learned potential OrbMol-v2 searched each molecule's shapes, conformers and spins. It sought the path from random guesses with the bonds half made, and by drawing the free molecules together, and followed each saddle down on both sides. Isomers of one complex are taken to interconvert freely.", "structures": "The lowest few forms of each molecule and the lowest path's saddles were relaxed in ωB97X-D3(BJ), in def2-TZVP with def2-SVP on C and H. So were that path's intermediates, and the reactants' complex and the deepest one where the potential binds them by over 34 kJ/mol, in one whole spin. That functional also gave the harmonic vibrations (by finite differences), the dipoles, the Mayer bond orders and the Hirshfeld charges, whose free atoms are spherical, spin-restricted Hartree–Fock ones.", "energies": "Single points on those structures in def2-TZVPD, with no counterpoise correction. ωB97M-V is the main method, and each molecule has the spin that is lowest in it. Open shells are unrestricted, and so is a singlet saddle, pair's complex or molecule with a partly filled d shell, where ωB97X-D3(BJ) finds that lower. Those states were tested for stability only in that functional, from which the others start. The d⁰ molecules of Cr, Ru and Os were tested too, unless a doubt says otherwise, but are taken as open shells only where all four functionals prefer that by 8 kJ/mol or more, since exact exchange favours it. Other singlet molecules are restricted and untested. r²SCAN has no exact exchange, and usually puts barriers too low. Spin–orbit coupling is left out, but for the levels of free O, OH and halogen atoms, which are from separate first-order PBE0 runs in our DFT code.", "CCSD(T)": "On restricted Hartree–Fock orbitals with a frozen core, in def2-TZVPP, plus MP2's change on going to def2-QZVPP. It isn't extrapolated to a complete basis. Transition metals' outer s and p shells, and the d shells of Ga to Br and In to I, are correlated in these valence bases with no counterpoise correction, which overbinds their saddles and complexes (by up to 26 kJ/mol, or 39%, in a few tests in MP2).", "thermal_terms": "Ideal gases at 1 bar, of rigid rotors with unscaled harmonic vibrations, each in one conformer. The entropy of modes under about 100 cm⁻¹ is damped by Grimme's formula. All the methods share these terms.", "rates": "Transition-state theory from the free reactants over each saddle, with Eckart's tunnelling. That is in series with their meeting, as hard spheres 5 Å across, and with the products' parting, by detailed balance with such a meeting (or for a single product, with its falling apart at kT/h). They're forward rates, in the limit of high pressure, with any complex in a steady state. An error of 10 kJ/mol changes one eightfold at 300 °C. The shared entropies' error can be tenfold too, and isn't in the spread."}, "known_errors": ["Against measurements on small molecules, ωB97M-V missed three of our five marks. Its reaction enthalpies are off by 7 kJ/mol on average (8%) in 27 cases with no transition metal, which passed, and by 20 (24%) in 14 with one, which missed. Its 16 rates of abstraction are off threefold on average, which passed. Its 12 other rates are off twentyfold, and their changes between like cases by 106%, which missed. The worst are its only two of transition metals: Ti(NMe2)4 with NH3 is ten million times too slow, for no known reason, and Fe(CO)4 with H2, which changes spin, 20,000 times too fast. Its 20 activation energies are off by 7 kJ/mol (42%), which missed. In that order CCSD(T), which lacks that Ti case, is off by 6%, 16%, elevenfold, eightfold and 21%. Four more cases have no calculated rate. Nearly all the rates are of silanes and germanes, and none is of Mo, W, Ru, Rh or Ir, nor of an exchange between centres, a silylation, an addition to an oxo or a transfer of O.", "In 47 random cases with a rate, most of them small, a separate search from other random starts gave one over ten times higher in 1 (2%), by 300,000 times, and over ten times lower in 2.", "DFT refines only the potential's lowest saddle for a stage, unless that fails. "], "molecules": {"VOCl3": {"spin": "singlet", "reacting_bonds": ["V–Cl 2.12 Å, order 1.12"], "charges_e": ["V +0.45"], "dipole_D": 0.34, "symmetry_number": 3}, "Al(C2H5)3": {"spin": "singlet", "reacting_bonds": ["Al–C 1.96 Å, order 1.03"], "charges_e": ["Al +0.57"], "dipole_D": 0.0, "symmetry_number": 3}, "VO(C2H5)Cl2": {"spin": "singlet", "reacting_bonds": ["V–C 1.98 Å, order 1.10"], "charges_e": ["V +0.46"], "dipole_D": 2.64, "symmetry_number": 1}, "Al(C2H5)2Cl": {"spin": "singlet", "reacting_bonds": ["Al–Cl 2.11 Å, order 1.14"], "charges_e": ["Al +0.56"], "dipole_D": 2.16, "symmetry_number": 2}}, "reaction_enthalpy_at_298_K_kJ_mol": {"ωB97M-V": -80.6, "PW6B95-D3(BJ)": -73.0, "PBE0-D3(BJ)": -70.6, "r²SCAN-D4": -63.6, "CCSD(T)": -79.1, "range": "17.0 kJ/mol, 23% of their mean size", "signs": "agree"}, "of_which_zero_point_kJ_mol": 1.5, "reaction_entropy_at_298_K_J_mol_K": 15.7, "ωB97M-V_reaction_free_energy_at_1_bar_kJ_mol": {"100 °C": -86.7, "200 °C": -88.5, "300 °C": -90.4, "400 °C": -92.3}, "paths": [{"whole_spin": "singlet", "tries": 264, "path": "The lowest found. A lower one may exist.", "stages": [{"saddle_between": "the reactants' complex and an intermediate that of the reacting bonds has only the old V–Cl and the new V–C, by descents on the potential, whose saddle is like this one", "imaginary_mode_cm-1": "104i", "enthalpy_over_the_free_reactants_at_298_K_kJ_mol": {"ωB97M-V": -13.8, "PW6B95-D3(BJ)": -30.9, "PBE0-D3(BJ)": -25.1, "r²SCAN-D4": -35.1, "range": "21.3 kJ/mol, 81% of their mean size", "signs": "agree"}, "of_which_zero_point_kJ_mol": 5.6, "entropy_at_298_K_J_mol_K": -193.6, "parting": ["V–Cl 2.12 Å, order 1.19", "Al–C 2.01 Å, order 0.86"], "forming": ["V–C 3.03 Å, order 0.19", "Al–Cl 3.74 Å, order 0.00"], "other_bonds_between_the_two": ["O–Al 2.05 Å, order 0.32"], "charge_on_the_first_reactants_atoms_e": 0.14, "structure_Å": "V 0.00 0.00 0.00; Cl -1.58 -0.93 1.08; Cl 1.76 0.71 0.94; Cl -0.91 1.81 -0.62; O 0.32 -0.77 -1.33; Al 1.47 -2.45 -1.03; C 1.36 -2.53 0.98; H 0.84 -1.83 1.65; H 0.79 -3.47 1.11; C 2.80 -2.69 1.48; H 2.85 -3.00 2.54; H 3.37 -1.75 1.39; H 3.36 -3.45 0.90; C 3.17 -1.84 -1.82; H 3.69 -1.14 -1.14; H 2.93 -1.25 -2.72; C 4.09 -3.01 -2.19; H 3.60 -3.71 -2.88; H 5.02 -2.68 -2.68; H 4.39 -3.60 -1.31; C 0.36 -3.78 -1.95; H 0.42 -3.62 -3.04; H 0.82 -4.78 -1.79; C -1.10 -3.80 -1.49; H -1.70 -4.59 -1.99; H -1.19 -3.97 -0.40; H -1.61 -2.84 -1.70"}, {"no_saddle_in_DFT": "The potential has one between an intermediate and the products' complex. DFT converged no saddle from it.", "electronic_energy_of_the_potentials_saddle_over_the_free_reactants_kJ_mol": {"ωB97M-V": -53.2, "PW6B95-D3(BJ)": -63.5, "PBE0-D3(BJ)": -51.7, "r²SCAN-D4": -49.3, "range": "14.2 kJ/mol, 26% of their mean size", "signs": "agree"}}], "lowest_complexes_found": [{"what": "the products' complex", "enthalpy_over_the_free_reactants_at_298_K_kJ_mol": {"ωB97M-V": -150.8, "PW6B95-D3(BJ)": -150.9, "PBE0-D3(BJ)": -145.7, "r²SCAN-D4": -143.5, "range": "7.4 kJ/mol, 5% of their mean size", "signs": "agree"}, "entropy_at_298_K_J_mol_K": -172.2, "parting": ["V–Cl 3.65 Å, order 0.06", "Al–C 3.96 Å, order 0.00"], "forming": ["V–C 1.96 Å, order 1.13", "Al–Cl 2.17 Å, order 0.98"], "other_bonds_between_the_two": ["O–Al 1.99 Å, order 0.41"], "charge_on_the_first_reactants_atoms_e": -0.15}, {"what": "an intermediate that of the reacting bonds has only the old V–Cl and the new V–C", "enthalpy_over_the_free_reactants_at_298_K_kJ_mol": {"ωB97M-V": -51.6, "PW6B95-D3(BJ)": -62.4, "PBE0-D3(BJ)": -52.0, "r²SCAN-D4": -49.3, "range": "13.1 kJ/mol, 24% of their mean size", "signs": "agree"}, "entropy_at_298_K_J_mol_K": -192.5, "parting": ["V–Cl 2.22 Å, order 1.06", "Al–C 2.60 Å, order 0.18"], "forming": ["V–C 2.13 Å, order 0.96", "Al–Cl 3.51 Å, order 0.00"], "other_bonds_between_the_two": ["O–Al 1.83 Å, order 0.69"], "charge_on_the_first_reactants_atoms_e": -0.29}]}], "rates": {"°C": [100, 200, 300, 400], "log10_rate_constant_cm3_per_molecule_and_s": {"ωB97M-V": [-14.7, -14.9, -15.1, -15.1], "PW6B95-D3(BJ)": [-12.3, -13.0, -13.5, -13.8], "PBE0-D3(BJ)": [-13.1, -13.7, -14.0, -14.3], "r²SCAN-D4": [-11.7, -12.6, -13.1, -13.5], "range": [3.0, 2.3, 2.0, 1.6]}, "ωB97M-V_log10_chance_per_collision": [-5.1, -5.4, -5.6, -5.7], "ωB97M-V_limited_at_300_°C_by": "a saddle", "ωB97M-V_tunnelling_factor_at_the_highest_saddle": [1.0, 1.0, 1.0, 1.0]}, "doubts": ["Some of these results are doubtful; see the notes after them."], "notes_on_the_results": {"doubts": ["DFT didn't confirm the potential's lowest saddle for a stage of the singlet path, so the one given is from its next, which was up to 39 kJ/mol higher.", "A stage of the singlet path has no saddle in DFT, and its rate takes that stage to be no bottleneck.", "Its highest saddle lies below the free reactants in electronic energy, where transition-state theory overstates the rate. No barrier was sought on the way into the complex before it."]}, "run_times": ["search over shapes, conformers and spins, with the learned potential OrbMol-v2, 4 runs (5 to 22 atoms): 15 to 98 s each on 4 vCPUs (AMD EPYC, Intel Xeon).", "ωB97X-D3(BJ) relaxations and vibrations, and single points in four functionals, in PySCF, 4 runs (5 to 22 atoms): 162 to 856 s each on 8 vCPUs (AMD EPYC).", "search for a reaction's path, with the learned potential OrbMol-v2, 2 runs (27 atoms): 1,787 to 1,957 s each on 16 vCPUs (AMD EPYC).", "ωB97X-D3(BJ) saddle search and vibrations, and single points in four functionals, in PySCF, 2 runs (27 atoms): 3,482 to 12,085 s each on 16 vCPUs (AMD EPYC).", "ωB97X-D3(BJ) relaxation of a complex, its vibrations, and single points in four functionals, in PySCF, 2 runs (27 atoms): 4,375 to 5,449 s each on 16 vCPUs (AMD EPYC).", "CCSD(T) in a triple-zeta basis, and MP2 in that and a quadruple-zeta one, in PySCF (5 atoms): 396 s on 8 vCPUs (AMD EPYC).", "CCSD(T) in a triple-zeta basis, and MP2 in that and a quadruple-zeta one, in PySCF (22 atoms): 1,993 s on 32 vCPUs (AMD EPYC).", "CCSD(T) in a triple-zeta basis, and MP2 in that and a quadruple-zeta one, in PySCF, 2 runs (11 to 16 atoms): 795 to 1,133 s each on 16 vCPUs (AMD EPYC)."]}